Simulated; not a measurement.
{"material": "Fm-3m SrTe(100) on P6₃/mmc MoSe₂(0001)", "family": "junctions of semiconductors and insulators", "design": {"substrate": "MoSe2", "film": "SrTe", "fit": 1}, "method": "One abrupt interface between two stoichiometric slabs in vacuum, at 0 K, with the film strained to the substrate. Indices are on the axes of each space group's standard setting. Each crystal was relaxed beforehand in r²SCAN+rVV10 in VASP. The learned potential PET-MAD ranked its faces and endings, and with D3 chose the arrangement, and but for magnetic metals and some other magnets set the film's thinning and inner displacements and each slab's far face, which DFT holds as they are. r²SCAN+rVV10 in our DFT code (PAW, 480 eV, dipole correction) relaxed up to 6 Å on each side of the interface, and the same atoms of each slab alone, for up to three pairs of endings. The values are those of the pair with the highest work of separation less the cost of its two cuts, which is the potential's less what the bare slabs gain in DFT. Band edges are those of the unstrained bulk crystals in HSE06, plus any spin–orbit shift from r²SCAN in VASP, lined up by the atoms' potentials in each slab's middle, and followed to the interface along any field there.", "check_against_measurements": {"summary": "The valence offsets were compared with published measurements on 103 pairs, whatever face was measured, and the conduction offsets on 40, many of them derived from measured gaps. They were 0.91 and 0.93 eV off (root mean square). Half of the valence offsets were within 0.38 eV, but 19 missed by over 1 eV, and the worst by 3.9 eV. Sorted afterwards, those with a face that is said to be made neutral by a partly filled plane, or with a warning of a field, did no better than predicting no change, and those with a gap of over 6 eV were about 1.2 eV off. The work and the dipole are unchecked. About a fifth of the library was added after this comparison: most of its magnets, ordered alloys and semimetals, every crystal of over 24 atoms, and those with Pr, Nd or a noble gas.", "properties": {"valence offset": {"bar": "missed, with a mean error in a change of 0.92 eV, against a bar of 0.35 and 1.76 for predicting no change", "least_change_taken_as_resolved": "0.95 eV"}, "conduction offset": {"bar": "missed, with a mean error in a change of 0.70 eV, against a bar of 0.35 and 1.42 for predicting no change", "least_change_taken_as_resolved": "0.95 eV"}}}, "known_limit": "Our DFT code often warns that a k-mesh, which is shifted off Γ, lacks the crystal's symmetry. For 107 bulk crystals with that warning, the HSE06 gaps were within 0.1 eV of VASP's. Its effect on the slabs is untested.", "warnings": ["Nothing tests how far the two crystals would react in time, or whether this interface could be grown. Other faces, endings or oxygen contents can give very different values."], "substrate": {"formula": "MoSe2", "space_group": "P6_3/mmc", "lattice_lengths_A": [3.31, 3.31, 13.126], "face": "(0001)", "cells_in_the_ending": 1, "outer_planes_before_relaxing": "Se, Mo at 1.7 Å", "on_the_relaxed_bare_face": "each element's outermost atom lies at a depth of 0.0 Å for Se and 1.7 Å for Mo", "hse06_gap_eV": 1.4, "r2scan_rvv10_gap_without_spin_orbit_coupling_eV": 1.0, "spin_orbit_coupling_included": true, "bare_ionisation_energy_eV": 5.4, "bare_electron_affinity_eV": 4.0}, "film": {"formula": "SrTe", "space_group": "Fm-3m", "lattice_lengths_A": [6.679, 6.679, 6.679], "face": "(100)", "cells_in_the_ending": 1, "outer_planes_before_relaxing": "SrTe, SrTe at 3.3 Å", "on_the_relaxed_bare_face": "each element's outermost atom lies at a depth of 0.0 Å for Te and 0.1 Å for Sr", "note": "The lattice lengths are the unstrained crystal's, and the bare levels the strained film's.", "hse06_gap_eV": 2.2, "r2scan_rvv10_gap_without_spin_orbit_coupling_eV": 2.1, "spin_orbit_coupling_included": true, "bare_ionisation_energy_eV": 4.64, "bare_electron_affinity_eV": 2.44}, "fit": "5 cells of SrTe(100) on 12 of MoSe₂(0001), with [001] along [11-20], in 113.9 Å² and 204 atoms; the film is strained by +3.0% and −0.9% in the plane and −0.1% along its normal", "values": {"valence_offset_eV": 0.55, "conduction_offset_eV": 1.35, "work_of_separation_J_per_m2": 0.33, "shortest_distance_across_A": 3.52, "interface_dipole_eV": -0.2, "alignment": "staggered (type II), with the lower conduction edge in MoSe₂ and the higher valence edge in SrTe"}, "standard_errors": {}, "definitions": {"valence_offset_eV": "The film's valence edge less the substrate's.", "conduction_offset_eV": "The film's conduction edge less the substrate's.", "work_of_separation_J_per_m2": "The energy to part the interface into two relaxed slabs, with the film still strained.", "shortest_distance_across_A": "The shortest distance between an atom of the substrate and one of the film.", "interface_dipole_eV": "How far joining raises the film's levels against the substrate's, from where a common vacuum level puts them."}, "search": ["the learned potential PET-MAD, with D3's dispersion, relaxed 32 placings, and has a work of separation of 0.39 J/m² for this one", "MoSe₂ ends, before relaxing and in one cell of its face, in Se, Mo at 1.7 Å", "SrTe ends, before relaxing and in one cell of its face, in SrTe, SrTe at 3.3 Å"], "other_endings": [], "bonding": "shortest distance across 3.52 Å (Sr–Se, the film's atom first); contacts within 1.17 times their covalent radii and 0.7 Å of both atoms' shortest: Sr–Se 1.8 per nm² at 3.52–3.54 Å", "structure": {"cell_A": [[6.62, 0.0, 0.0], [-3.31, 17.199, 0.0], [0.0, 0.0, 57.6]], "symbols": "Se Mo Se Se Mo Se Se Mo Se Se Mo Se Se Mo Se Se Mo Se Se Mo Se Se Mo Se Se Mo Se Se Mo Se Se Mo Se Se Mo Se Se Mo Se Se Mo Se Se Mo Se Se Mo Se Se Mo Se Se Mo Se Se Mo Se Se Mo Se Se Mo Se Se Mo Se Se Mo Se Se Mo Se Se Mo Se Se Mo Se Se Mo Se Se Mo Se Se Mo Se Se Mo Se Se Mo Se Se Mo Se Se Mo Se Se Mo Se Se Mo Se Se Mo Se Se Mo Se Se Mo Se Se Mo Se Se Mo Se Se Mo Se Se Mo Se Se Mo Se Se Mo Se Se Mo Se Se Mo Se Se Mo Se Se Mo Se Sr Te Sr Te Sr Te Sr Te Sr Te Sr Te Sr Te Sr Te Sr Te Sr Te Sr Te Sr Te Sr Te Sr Te Sr Te Sr Te Sr Te Sr Te Sr Te Sr Te Sr Te Sr Te Sr Te Sr Te Sr Te Sr Te Sr Te Sr Te Sr Te Sr Te", "substrate_atoms": 144, "positions_from_the_learned_potential_A": [[1.66, 0.96, 7.23], [0.0, 1.91, 8.89], [1.66, 0.95, 10.54], [0.0, 1.91, 13.82], [1.66, 0.96, 15.48], [0.0, 1.91, 17.14], [1.66, 0.96, 20.39], [0.0, 1.91, 22.04], [1.66, 0.96, 23.7], [-0.0, 1.91, 26.95], [1.66, 0.96, 28.61], [0.0, 1.93, 30.26], [4.97, 0.96, 7.23], [3.31, 1.91, 8.89], [4.97, 0.95, 10.54], [3.31, 1.91, 13.82], [4.96, 0.96, 15.48], [3.31, 1.91, 17.14], [4.96, 0.96, 20.39], [3.31, 1.91, 22.04], [4.96, 0.96, 23.7], [3.31, 1.89, 26.94], [4.96, 0.96, 28.61], [3.31, 1.96, 30.22], [3.31, 3.82, 7.23], [1.66, 4.78, 8.89], [3.31, 3.82, 10.54], [1.66, 4.78, 13.82], [3.31, 3.82, 15.48], [1.66, 4.78, 17.14], [3.31, 3.82, 20.39], [1.66, 4.78, 22.04], [3.31, 3.82, 23.7], [1.64, 4.78, 26.91], [3.31, 3.83, 28.55], [1.68, 4.79, 30.22], [1.66, 6.69, 7.23], [0.0, 7.64, 8.89], [1.66, 6.69, 10.54], [0.0, 7.64, 13.82], [1.66, 6.69, 15.48], [0.0, 7.64, 17.14], [1.66, 6.69, 20.39], [0.0, 7.64, 22.04], [1.66, 6.69, 23.7], [-0.0, 7.68, 26.93], [1.65, 6.69, 28.57], [0.0, 7.63, 30.24], [0.0, 9.55, 7.23], [-1.65, 10.51, 8.89], [0.0, 9.55, 10.54], [-1.66, 10.51, 13.82], [0.0, 9.56, 15.48], [-1.66, 10.51, 17.14], [0.0, 9.56, 20.39], [-1.66, 10.51, 22.04], [0.0, 9.56, 23.7], [-1.65, 10.54, 26.97], [0.0, 9.57, 28.62], [-1.67, 10.49, 30.27], [0.0, 3.82, 7.23], [4.97, 4.78, 8.89], [0.0, 3.82, 10.54], [4.96, 4.78, 13.82], [0.0, 3.82, 15.48], [4.96, 4.78, 17.14], [0.0, 3.82, 20.39], [4.96, 4.78, 22.04], [0.0, 3.82, 23.7], [4.98, 4.78, 26.91], [-0.0, 3.83, 28.59], [4.94, 4.79, 30.22], [4.97, 6.69, 7.23], [3.31, 7.64, 8.89], [4.97, 6.69, 10.54], [3.31, 7.64, 13.82], [4.96, 6.69, 15.48], [3.31, 7.64, 17.14], [4.96, 6.69, 20.39], [3.31, 7.64, 22.04], [4.96, 6.69, 23.7], [3.31, 7.66, 26.92], [4.97, 6.69, 28.57], [3.31, 7.63, 30.2], [3.31, 9.55, 7.23], [1.66, 10.51, 8.89], [3.31, 9.55, 10.54], [1.66, 10.51, 13.82], [3.31, 9.56, 15.48], [1.66, 10.51, 17.14], [3.31, 9.56, 20.39], [1.66, 10.51, 22.04], [3.31, 9.56, 23.7], [1.65, 10.54, 26.97], [3.31, 9.56, 28.59], [1.67, 10.49, 30.27], [1.66, 12.42, 7.23], [0.0, 13.38, 8.89], [1.66, 12.42, 10.54], [0.0, 13.38, 13.82], [1.66, 12.42, 15.48], [0.0, 13.38, 17.14], [1.66, 12.42, 20.39], [0.0, 13.38, 22.04], [1.66, 12.42, 23.7], [0.0, 13.39, 27.0], [1.65, 12.42, 28.64], [0.0, 13.39, 30.3], [0.0, 15.29, 7.23], [-1.65, 16.24, 8.89], [0.0, 15.29, 10.54], [-1.66, 16.24, 13.82], [0.0, 15.29, 15.48], [-1.66, 16.24, 17.14], [0.0, 15.29, 20.39], [-1.66, 16.24, 22.04], [0.0, 15.29, 23.7], [-1.66, 16.23, 26.99], [-0.0, 15.3, 28.64], [-1.65, 16.27, 30.3], [-1.65, 12.42, 7.23], [3.31, 13.38, 8.89], [-1.65, 12.42, 10.54], [3.31, 13.38, 13.82], [-1.66, 12.42, 15.48], [3.31, 13.38, 17.14], [-1.66, 12.42, 20.39], [3.31, 13.38, 22.04], [-1.66, 12.42, 23.7], [3.31, 13.38, 27.0], [-1.65, 12.43, 28.65], [3.31, 13.36, 30.3], [3.31, 15.29, 7.23], [1.66, 16.24, 8.89], [3.31, 15.29, 10.54], [1.66, 16.24, 13.82], [3.31, 15.29, 15.48], [1.66, 16.24, 17.14], [3.31, 15.29, 20.39], [1.66, 16.24, 22.04], [3.31, 15.29, 23.7], [1.66, 16.23, 26.99], [3.31, 15.29, 28.66], [1.65, 16.27, 30.3], [0.02, 4.65, 50.24], [3.33, 4.66, 50.37], [3.33, 4.66, 47.04], [0.02, 4.65, 46.99], [0.02, 4.65, 43.69], [3.33, 4.65, 43.69], [3.33, 4.65, 40.36], [0.02, 4.65, 40.36], [0.02, 4.65, 37.01], [3.33, 4.65, 37.04], [3.33, 4.65, 33.69], [0.02, 4.66, 33.75], [0.02, 11.53, 50.24], [3.33, 11.54, 50.37], [3.33, 11.54, 47.04], [0.02, 11.53, 46.99], [0.02, 11.53, 43.69], [3.33, 11.53, 43.69], [3.33, 11.53, 40.36], [0.02, 11.53, 40.36], [0.02, 11.54, 37.01], [3.33, 11.54, 37.05], [3.33, 11.53, 33.7], [0.02, 11.53, 33.75], [3.33, 8.09, 50.24], [0.02, 8.1, 50.37], [0.02, 8.1, 47.04], [3.33, 8.09, 46.99], [3.33, 8.09, 43.69], [0.02, 8.09, 43.69], [0.02, 8.09, 40.36], [3.33, 8.09, 40.36], [3.33, 8.09, 37.02], [0.02, 8.09, 37.06], [0.02, 8.1, 33.73], [3.33, 8.11, 33.79], [3.33, 1.21, 50.24], [0.02, 1.22, 50.37], [0.02, 1.22, 47.04], [3.33, 1.22, 46.99], [3.33, 1.21, 43.69], [0.02, 1.21, 43.69], [0.02, 1.21, 40.36], [3.33, 1.21, 40.36], [3.33, 1.2, 37.02], [0.02, 1.22, 37.06], [0.02, 1.2, 33.73], [3.33, 1.18, 33.78], [3.33, 14.97, 50.24], [0.02, 14.98, 50.37], [0.02, 14.98, 47.04], [3.33, 14.97, 46.99], [3.33, 14.97, 43.69], [0.02, 14.97, 43.69], [0.02, 14.97, 40.36], [3.33, 14.97, 40.36], [3.33, 14.97, 37.01], [0.02, 14.97, 37.05], [0.02, 14.97, 33.68], [3.33, 14.98, 33.76]], "relaxed_positions_A": [[1.66, 0.96, 7.23], [0.0, 1.91, 8.89], [1.66, 0.95, 10.54], [0.0, 1.91, 13.82], [1.66, 0.96, 15.48], [0.0, 1.91, 17.14], [1.66, 0.96, 20.39], [0.0, 1.91, 22.04], [1.66, 0.96, 23.7], [0.0, 1.91, 26.96], [1.66, 0.96, 28.61], [0.0, 1.92, 30.27], [4.97, 0.96, 7.23], [3.31, 1.91, 8.89], [4.97, 0.95, 10.54], [3.31, 1.91, 13.82], [4.96, 0.96, 15.48], [3.31, 1.91, 17.14], [4.96, 0.96, 20.39], [3.31, 1.91, 22.04], [4.96, 0.96, 23.7], [3.31, 1.89, 26.93], [4.96, 0.96, 28.61], [3.31, 1.94, 30.23], [3.31, 3.82, 7.23], [1.66, 4.78, 8.89], [3.31, 3.82, 10.54], [1.66, 4.78, 13.82], [3.31, 3.82, 15.48], [1.66, 4.78, 17.14], [3.31, 3.82, 20.39], [1.66, 4.78, 22.04], [3.31, 3.82, 23.7], [1.64, 4.78, 26.92], [3.31, 3.83, 28.55], [1.68, 4.78, 30.24], [1.66, 6.69, 7.23], [0.0, 7.64, 8.89], [1.66, 6.69, 10.54], [0.0, 7.64, 13.82], [1.66, 6.69, 15.48], [0.0, 7.64, 17.14], [1.66, 6.69, 20.39], [0.0, 7.64, 22.04], [1.66, 6.69, 23.7], [0.0, 7.67, 26.94], [1.66, 6.69, 28.58], [0.0, 7.64, 30.26], [0.0, 9.55, 7.23], [-1.65, 10.51, 8.89], [0.0, 9.55, 10.54], [-1.66, 10.51, 13.82], [0.0, 9.56, 15.48], [-1.66, 10.51, 17.14], [0.0, 9.56, 20.39], [-1.66, 10.51, 22.04], [0.0, 9.56, 23.7], [-1.65, 10.53, 26.95], [0.0, 9.57, 28.62], [-1.67, 10.5, 30.27], [0.0, 3.82, 7.23], [4.97, 4.78, 8.89], [0.0, 3.82, 10.54], [4.96, 4.78, 13.82], [0.0, 3.82, 15.48], [4.96, 4.78, 17.14], [0.0, 3.82, 20.39], [4.96, 4.78, 22.04], [0.0, 3.82, 23.7], [4.98, 4.78, 26.92], [0.0, 3.83, 28.61], [4.94, 4.78, 30.24], [4.97, 6.69, 7.23], [3.31, 7.64, 8.89], [4.97, 6.69, 10.54], [3.31, 7.64, 13.82], [4.96, 6.69, 15.48], [3.31, 7.64, 17.14], [4.96, 6.69, 20.39], [3.31, 7.64, 22.04], [4.96, 6.69, 23.7], [3.31, 7.65, 26.92], [4.96, 6.69, 28.58], [3.31, 7.64, 30.22], [3.31, 9.55, 7.23], [1.66, 10.51, 8.89], [3.31, 9.55, 10.54], [1.66, 10.51, 13.82], [3.31, 9.56, 15.48], [1.66, 10.51, 17.14], [3.31, 9.56, 20.39], [1.66, 10.51, 22.04], [3.31, 9.56, 23.7], [1.65, 10.53, 26.95], [3.31, 9.55, 28.58], [1.67, 10.5, 30.27], [1.66, 12.42, 7.23], [0.0, 13.38, 8.89], [1.66, 12.42, 10.54], [0.0, 13.38, 13.82], [1.66, 12.42, 15.48], [0.0, 13.38, 17.14], [1.66, 12.42, 20.39], [0.0, 13.38, 22.04], [1.66, 12.42, 23.7], [0.0, 13.38, 26.97], [1.66, 12.42, 28.63], [0.0, 13.39, 30.28], [0.0, 15.29, 7.23], [-1.65, 16.24, 8.89], [0.0, 15.29, 10.54], [-1.66, 16.24, 13.82], [0.0, 15.29, 15.48], [-1.66, 16.24, 17.14], [0.0, 15.29, 20.39], [-1.66, 16.24, 22.04], [0.0, 15.29, 23.7], [-1.66, 16.24, 26.96], [0.0, 15.3, 28.62], [-1.65, 16.26, 30.28], [-1.65, 12.42, 7.23], [3.31, 13.38, 8.89], [-1.65, 12.42, 10.54], [3.31, 13.38, 13.82], [-1.66, 12.42, 15.48], [3.31, 13.38, 17.14], [-1.66, 12.42, 20.39], [3.31, 13.38, 22.04], [-1.66, 12.42, 23.7], [3.31, 13.38, 26.97], [-1.65, 12.42, 28.63], [3.31, 13.37, 30.29], [3.31, 15.29, 7.23], [1.66, 16.24, 8.89], [3.31, 15.29, 10.54], [1.66, 16.24, 13.82], [3.31, 15.29, 15.48], [1.66, 16.24, 17.14], [3.31, 15.29, 20.39], [1.66, 16.24, 22.04], [3.31, 15.29, 23.7], [1.66, 16.24, 26.96], [3.31, 15.29, 28.64], [1.65, 16.26, 30.28], [0.02, 4.65, 50.23], [3.33, 4.66, 50.36], [3.33, 4.66, 47.02], [0.02, 4.65, 46.98], [0.02, 4.65, 43.68], [3.33, 4.65, 43.68], [3.33, 4.65, 40.35], [0.02, 4.65, 40.35], [0.02, 4.65, 37.02], [3.33, 4.65, 37.02], [3.33, 4.65, 33.73], [0.02, 4.65, 33.69], [0.02, 11.53, 50.23], [3.33, 11.54, 50.36], [3.33, 11.54, 47.02], [0.02, 11.53, 46.98], [0.02, 11.53, 43.68], [3.33, 11.53, 43.68], [3.33, 11.53, 40.35], [0.02, 11.53, 40.35], [0.02, 11.53, 37.01], [3.33, 11.53, 37.02], [3.33, 11.54, 33.71], [0.02, 11.52, 33.67], [3.33, 8.09, 50.23], [0.02, 8.1, 50.36], [0.02, 8.1, 47.02], [3.33, 8.09, 46.98], [3.33, 8.09, 43.68], [0.02, 8.09, 43.68], [0.02, 8.09, 40.35], [3.33, 8.09, 40.35], [3.33, 8.09, 37.03], [0.02, 8.09, 37.03], [0.02, 8.08, 33.75], [3.33, 8.11, 33.73], [3.33, 1.21, 50.23], [0.02, 1.22, 50.36], [0.02, 1.22, 47.02], [3.33, 1.21, 46.98], [3.33, 1.21, 43.68], [0.02, 1.21, 43.68], [0.02, 1.21, 40.35], [3.33, 1.21, 40.35], [3.33, 1.2, 37.03], [0.02, 1.21, 37.03], [0.02, 1.22, 33.74], [3.33, 1.19, 33.72], [3.33, 14.97, 50.23], [0.02, 14.98, 50.36], [0.02, 14.98, 47.02], [3.33, 14.97, 46.98], [3.33, 14.97, 43.68], [0.02, 14.97, 43.68], [0.02, 14.97, 40.35], [3.33, 14.97, 40.35], [3.33, 14.97, 37.01], [0.02, 14.96, 37.01], [0.02, 14.96, 33.7], [3.33, 14.98, 33.7]], "largest_force_eV_per_A": 0.022}, "run_times": ["structure search with the learned potential PET-MAD and D3 (204 atoms): 202 s on 16 vCPUs (AMD EPYC).", "r²SCAN+rVV10 potentials and edges of a bulk crystal in our DFT code, 2 runs (2 to 6 atoms): 5 to 7 s each on 16 vCPUs (AMD EPYC).", "HSE06 band edges of a bulk crystal in our DFT code, 2 runs (2 to 6 atoms): 7 to 9 s each on 16 vCPUs (AMD EPYC).", "r²SCAN+rVV10 relaxation of a slab in our DFT code (204 atoms): 967 s on 60 vCPUs (Intel Xeon).", "r²SCAN+rVV10 single point of a slab in our DFT code (204 atoms): 530 s on 60 vCPUs (Intel Xeon).", "r²SCAN+rVV10 relaxation of a slab in our DFT code, 2 runs (60 to 144 atoms): 84 to 699 s each on 16 vCPUs (AMD EPYC).", "r²SCAN+rVV10 single point of a slab in our DFT code, 2 runs (60 to 144 atoms): 64 to 285 s each on 16 vCPUs (AMD EPYC)."]}